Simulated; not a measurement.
{"property": "nucleation of a metal on a surface: a small cluster", "metal": "Co", "atoms": 2, "substrate": "bare bixbyite In₂O₃(111)", "series": ["Co clusters on bare bixbyite In₂O₃(111), by the number of atoms", "Clusters of 2 atoms on bare bixbyite In₂O₃(111), by the metal", "Clusters of 2 Co atoms, by the substrate"], "slab": "The slab was cut from the bulk crystal, with 3 trilayers, of which the lowest is held. Its back is bare and relaxed. Its cell has 120 atoms. A metal can give electrons to this oxide's low empty band. Its energies would then depend more on the cell, the k-mesh and any self-trapping, which weren't tested here.", "method": "Plane-wave PAW DFT, with a dipole correction, a 2×2 k-mesh and 0.03 eV of Gaussian smearing, from which the energies are extrapolated to none. r²SCAN+rVV10 (cutoff 570 eV) chose the structures. PBEsol (510 eV) and rev-vdW-DF2 (510 eV) relaxed those again wherever they give a value, with no wider search. All are on r²SCAN+rVV10's lattice. HSE06+D3(BJ) (510 eV) gives single points on r²SCAN+rVV10's structures. In the DFT code each final energy had a search for lower electronic states with collinear spins, which doesn't try every magnetic order. There is no spin–orbit, zero-point or thermal term, and no vibrations were calculated. The free atom is in each method's lowest state, which needn't be the real atom's.", "search": "The learned potentials PET-MAD-S v1.6.0 and PET-OMat-S v1.0.0 (with D3) and a third one relaxed 486 random, grown and altered starts, some of them as deep as the lone adatom, and any that split or came within 4.3 Å of its periodic image was dropped. r²SCAN+rVV10 at 450 eV on a 1×1 k-mesh shifted off Γ began to relax 16 of their low structures, and went on with 8, of which 3 had the full settings. A potential also chose some of the relaxations' steps, but every structure here ends on DFT's own forces (at most 0.06 eV/Å, or 0.08 in the other relaxed methods). The lone adatom was relaxed from a structure that another search had found.", "definitions": "On the learned potentials most of this metal's clusters break bonds of this surface, so flat and heaped ones aren't compared. The energies are of the lowest structure that was met by relaxing clusters onto the surface, and include any reaction, so the binding against free atoms is only a lower bound. A positive binding is a gain.", "known_errors": "This method missed our own marks against measurements. In r²SCAN+rVV10, dimers' binding on metals had a median error of 47% (0.09 eV; always guessing the measured median gives 34%), too strong in 6 of 14, with the right sign in 10 of 11 changes over 0.1 eV. Lone atoms' binding, nearly all on metals, had a median error of 26% (0.53 eV; always guessing the measured median gives 15%), too strong in 21 of 26, with the right sign in 48 of 62 changes over 0.1 eV. Whether the flat cluster of six is the lower gave the observed wetting in 50 of 59 pairs, and wrongly said 'wets' in 9 and 'does not wet' in 0, while guessing that metals alone are wetted gets 50. No nitride, silica or passivated face was among these. A search of twice the effort from another seed, on 5 random pairs of this sort, ended over 0.1 eV lower for 3 of 10 structures and as much higher for 1 (by at most 0.6 eV, or 4% of that one's binding against free atoms).", "doubts": ["Some of these results are doubtful; see the notes after them."], "energies_eV": {"binding per atom, against lone adatoms": {"r²SCAN+rVV10": -0.17, "PBEsol": 0.2, "rev-vdW-DF2": -0.07, "HSE06+D3(BJ)": -0.5}, "energy per atom over the bulk metal": {"r²SCAN+rVV10": 1.06, "PBEsol": 1.41, "rev-vdW-DF2": 1.17}, "binding per atom, against free atoms": {"r²SCAN+rVV10": 3.83, "PBEsol": 4.41, "rev-vdW-DF2": 4.01, "HSE06+D3(BJ)": 3.23}}, "agreement_on_the_sign": {"binding per atom, against lone adatoms": "the methods disagree"}, "structures_in_r²SCAN+rVV10": {"surface_cell_ang": [[14.32, 0.0], [-7.16, 12.4]], "lowest": {"shape": "a line", "distances_between_neighbours_ang": [2.26], "each_atom's_nearest_in_the_slab_ang": ["O 1.82, O 1.85", "O 1.95, O 1.98, O 1.99"], "heights_over_the_clean_slab's_highest_atom_but_H_ang": [-1.05, -1.3], "slab_bonds_parted": {"In–In": 4, "In–O": 3}, "largest_move_of_a_slab_atom_but_H_ang": 3.26, "bader_charge_e": 1.83, "atoms'_Hirshfeld_moments_muB": [2.1, 2.4], "moment_of_the_cell_muB": 5.0, "work_function_eV": 4.28, "binding_within_the_cluster_lifted_off_and_frozen_eV": 1.98, "binding_of_that_frozen_cluster_to_the_slab_eV": 5.68, "distance_to_its_periodic_image_ang": 12.3, "atoms_from_its_middle_ang": ["Co -1.04 -0.41 0.12", "Co 1.04 0.41 -0.12"], "nearest_slab_atoms_ang": ["O -2.00 1.11 0.41", "O 0.00 -1.82 -0.47", "O 2.38 -0.70 0.77", "O 0.63 0.46 -2.06", "O 0.73 2.20 0.67", "O -2.81 -1.86 -0.61", "In -3.76 0.10 -0.09", "In -1.43 -3.34 0.25", "In -1.43 0.89 -2.70", "In 2.05 1.70 2.55", "In 4.19 0.27 0.28", "In 0.61 -1.72 -2.60", "In 2.41 1.12 -3.05", "O 3.89 0.07 -1.80", "O 3.60 2.26 0.95", "In 1.96 -2.79 0.35"]}}, "states_in_HSE06+D3(BJ)": {"lowest": {"moment_of_the_cell_muB": 5.0, "work_function_eV": 4.0}, "clean slab": {"band_edges_from_the_vacuum_on_a_3x3_mesh_through_Gamma_eV": [-7.18, -4.8]}}, "lone_adatom": {"binding_against_the_free_atom_eV": {"r²SCAN+rVV10": 4.0, "PBEsol": 4.22, "rev-vdW-DF2": 4.08, "HSE06+D3(BJ)": 3.73}, "in_r²SCAN+rVV10": {"each_atom's_nearest_in_the_slab_ang": ["O 1.99, O 2.07, O 2.09, O 2.17, O 2.19"], "heights_over_the_clean_slab's_highest_atom_but_H_ang": [-1.39], "slab_bonds_parted": {"In–In": 4, "In–O": 5}, "largest_move_of_a_slab_atom_but_H_ang": 6.06, "bader_charge_e": 1.34, "atoms'_Hirshfeld_moments_muB": [2.7], "moment_of_the_cell_muB": 3.0, "highest_filled_and_lowest_empty_level_on_the_mesh_from_the_vacuum_eV": [-4.87, -4.73]}}, "free_atom's_unpaired_electrons": {"r²SCAN+rVV10": 3.0, "PBEsol": 3.0, "rev-vdW-DF2": 3.0, "HSE06+D3(BJ)": 3.0}, "bulk_metal_cohesive_energy_eV": {"r²SCAN+rVV10": 4.89, "PBEsol": 5.82, "rev-vdW-DF2": 5.17}, "fcc_Co_over_the_hcp_that_is_the_reference_eV": {"r²SCAN+rVV10": -0.04, "PBEsol": 0.02, "rev-vdW-DF2": 0.02}, "clean_slab_in_r²SCAN+rVV10": {"band_edges_from_the_vacuum_on_a_3x3_mesh_through_Gamma_eV": [-6.5, -5.1]}, "notes_on_the_results": {"doubts": ["Under the lone adatom, a slab atom over 4.5 Å away moved by 6.1 Å, so its energy may include a change of the surface itself.", "The lone adatom lies 1.4 Å below the slab's highest atom but H, and so in the surface or a hollow of it.", "An atom of the lowest cluster lies 1.3 Å below the slab's highest atom but H, and so in the surface or a hollow of it.", "The cluster that the energies use lies wholly beneath the slab's top layer, so they say nothing of how the metal binds to this surface or wets it.", "On the learned potentials, bonds of the slab parted under 53% of the clusters of four that were let down on it. Such structures are many, so a lower one may well have been missed, for the lone adatom too.", "The program questioned the state or energy of the lowest cluster in HSE06+D3(BJ) (dispersion_reference_change)."]}, "run_times": ["relaxations with a learned potential, and not DFT, 3 runs (121 to 122 atoms): 3 to 13 s each on one shared H100.", "search for a cluster's structures on the learned potential PET-MAD-S v1.6.0, 2 runs (121 to 122 atoms): 424 to 1,084 s each on 8 vCPUs (AMD EPYC, Intel Xeon).", "search for a cluster's structures on the learned potential PET-OMat-S v1.0.0, 2 runs (121 to 122 atoms): 393 to 918 s each on 8 vCPUs (AMD EPYC).", "r²SCAN+rVV10 points of a first look at a cluster, in the DFT code, 11 runs (121 to 122 atoms): 402 to 1,152 s each on 8 vCPUs (AMD EPYC, Intel Xeon).", "r²SCAN+rVV10 points of a first look at a cluster (first steps chosen on PET-MAD-S v1.6.0, corrected to them), in the DFT code, 2 runs (121 to 122 atoms): 418 to 509 s each on 8 vCPUs (AMD EPYC).", "r²SCAN+rVV10 points of a first look at a cluster (first steps chosen on PET-OMat-S v1.0.0, corrected to them), in the DFT code, 3 runs (121 to 122 atoms): 546 to 1,269 s each on 8 vCPUs (AMD EPYC 9755, Intel Xeon).", "r²SCAN+rVV10 points that relax a cluster (first steps chosen on PET-OMat-S v1.0.0, corrected to them), in the DFT code, 3 runs (121 to 122 atoms): 236 to 419 s each on 8 vCPUs (AMD EPYC, Intel Xeon).", "r²SCAN+rVV10 points that relax a cluster, in the DFT code, 5 runs (121 to 122 atoms): 196 to 1,206 s each on 8 vCPUs (AMD EPYC, AMD EPYC 9755, Intel Xeon).", "r²SCAN+rVV10 points that relax a cluster, with the search for lower states (first steps chosen on PET-OMat-S v1.0.0, corrected to them), in the DFT code (122 atoms): 2,300 s on 16 vCPUs (Intel Xeon).", "r²SCAN+rVV10 points that relax a cluster, with the search for lower states, in the DFT code, 3 runs (121 to 122 atoms): 1,606 to 1,834 s each on 16 vCPUs (AMD EPYC, AMD EPYC 9755, Intel Xeon).", "search for a cluster's structures at the lone adatom's depth, on the learned potential PET-MAD-S v1.6.0, 2 runs (122 atoms): 176 to 425 s each on 16 vCPUs (AMD EPYC, Intel Xeon).", "search for a cluster's structures at the lone adatom's depth, on the learned potential PET-OMat-S v1.0.0, 2 runs (122 atoms): 189 to 378 s each on 16 vCPUs (Intel Xeon).", "r²SCAN+rVV10 points of a first look at a cluster (first steps chosen on PET-MAD-S v1.6.0, corrected to them), in the DFT code, 4 runs (122 atoms): 27 to 40 s each on one H100.", "r²SCAN+rVV10 points of a first look at a cluster (first steps chosen on PET-OMat-S v1.0.0, corrected to them), in the DFT code, 3 runs (122 atoms): 21 to 25 s each on one H100.", "r²SCAN+rVV10 points that relax a cluster (first steps chosen on PET-OMat-S v1.0.0, corrected to them), in the DFT code, 3 runs (122 atoms): 16 to 40 s each on one H100.", "r²SCAN+rVV10 points that relax a cluster, with the search for lower states (first steps chosen on PET-OMat-S v1.0.0, corrected to them), in the DFT code (122 atoms): 66 s on one H100.", "r²SCAN+rVV10 points that relax a cluster (first steps chosen on PET-MAD-S v1.6.0, corrected to them), in the DFT code (122 atoms): 44 s on one H100.", "PBEsol points that relax a cluster, with the search for lower states (first steps chosen on PET-OMat-S v1.0.0, corrected to them), in the DFT code (122 atoms): 61 s on one H100.", "rev-vdW-DF2 points that relax a cluster, with the search for lower states (first steps chosen on PET-OMat-S v1.0.0, corrected to them), in the DFT code (122 atoms): 80 s on one H100.", "HSE06+D3(BJ) single point of a cluster on its slab, with the search for lower states, in the DFT code, 3 runs (121 to 122 atoms): 169 to 212 s each on one H100.", "r²SCAN+rVV10 single points of a cluster lifted off its slab, with the search for lower states, in the DFT code (2 atoms): 18 s on one H100.", "r²SCAN+rVV10 relaxation of a clean slab (120 atoms): 745 s on 16 vCPUs (AMD EPYC 9755).", "test of whether clusters break a slab's bonds, on the learned potential PET-MAD-S v1.6.0 (124 atoms): 270 s on 4 vCPUs (AMD EPYC).", "test of whether clusters break a slab's bonds, on the learned potential PET-OMat-S v1.0.0 (124 atoms): 157 s on 4 vCPUs (AMD EPYC).", "drawing of a cluster's random starts, 5 runs (121 to 123 atoms): 3 to 4 s each on 4 vCPUs (AMD EPYC).", "PBEsol relaxation of a clean slab, 2 runs (120 atoms): 39 to 640 s each on 16 vCPUs (AMD EPYC, Intel Xeon).", "PBEsol points that relax a cluster, with the search for lower states, in the DFT code (121 atoms): 1,269 s on 16 vCPUs (AMD EPYC 9755).", "rev-vdW-DF2 relaxation of a clean slab, 2 runs (120 atoms): 103 to 261 s each on 16 vCPUs (AMD EPYC, Intel Xeon).", "rev-vdW-DF2 points that relax a cluster, with the search for lower states, in the DFT code (121 atoms): 1,040 s on 16 vCPUs (Intel Xeon).", "HSE06+D3(BJ) single point, with no result as it ran out of memory: 3,690 s on 32 vCPUs (AMD EPYC 9755).", "r²SCAN+rVV10 points that relax a cluster, with the search for lower states, in the DFT code (121 atoms): 54 s on one H100.", "PBEsol points that relax a cluster, with the search for lower states, in the DFT code (121 atoms): 42 s on one H100.", "rev-vdW-DF2 points that relax a cluster, with the search for lower states, in the DFT code (121 atoms): 50 s on one H100.", "r²SCAN+rVV10 single point of a clean slab, with the search for lower states, in the DFT code (120 atoms): 225 s on 16 vCPUs (AMD EPYC).", "r²SCAN+rVV10 states of a free atom in the DFT code (1 atoms): 275 s on 8 vCPUs (AMD EPYC).", "r²SCAN+rVV10 relaxation of a bulk metal in the DFT code, 2 runs (1 to 2 atoms): 14 to 17 s each on 8 vCPUs (AMD EPYC).", "r²SCAN+rVV10 single point of a clean slab, for its band edges, in the DFT code (120 atoms): 33 s on 32 vCPUs (AMD EPYC).", "PBEsol single point of a clean slab, with the search for lower states, in the DFT code (120 atoms): 249 s on 16 vCPUs (Intel Xeon 6975P-C).", "PBEsol states of a free atom in the DFT code (1 atoms): 52 s on 8 vCPUs (AMD EPYC).", "PBEsol relaxation of a bulk metal in the DFT code, 2 runs (1 to 2 atoms): 7 to 13 s each on 8 vCPUs (AMD EPYC).", "rev-vdW-DF2 single point of a clean slab, with the search for lower states, in the DFT code (120 atoms): 457 s on 16 vCPUs (Intel Xeon).", "rev-vdW-DF2 states of a free atom in the DFT code (1 atoms): 67 s on 8 vCPUs (AMD EPYC).", "rev-vdW-DF2 relaxation of a bulk metal in the DFT code, 2 runs (1 to 2 atoms): 10 to 15 s each on 8 vCPUs (AMD EPYC).", "HSE06+D3(BJ) single point of a clean slab, with the search for lower states, in the DFT code (120 atoms): 1,330 s on 32 vCPUs (AMD EPYC).", "HSE06+D3(BJ) states of a free atom in the DFT code (1 atoms): 136 s on 8 vCPUs (AMD EPYC).", "HSE06+D3(BJ) single point of a clean slab, for its band edges, in the DFT code (120 atoms): 522 s on 32 vCPUs (AMD EPYC 9755)."]}